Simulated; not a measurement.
{"formula": "TlGe2Se4", "space_group": "Cm", "property": "Bader charges", "method": {"name": "r²SCAN+rVV10, with Bader's analysis of the density", "program": "our DFT code", "known_error": "In our tests on over 100 crystals, our DFT code's and VASP's mean charges of an element differed by 0.01 e in the median, and by about 0.3 e at most, in perchlorates, where our DFT code's match a calculation with all the electrons."}, "notes": ["Sites are numbered by element in the order of the structure's list, and are given only where an element's atoms differ by 0.05 e or more.", "A Bader charge is not an oxidation state: in a salt it's usually smaller, and in an alloy it also counts how the atoms share the space.", "Our own script averages the atoms' charges, and gives any maximum of the density on a bond between two like atoms of a non-metal or metalloid to those atoms.", "The values leave out spin–orbit coupling.", "The remaining notes are on the crystal's structure and ground state.", "The gap in r²SCAN+rVV10 is typically 20 to 30% too narrow, by our tests."], "values": {"mean_charges_e": {"Tl": 0.6, "Ge": 0.93, "Se": -0.62}, "charges_of_unlike_sites_e": {"Ge1": 1.02, "Ge2": 0.69, "Ge3": 1.01, "Se1": -0.62, "Se2": -0.64, "Se3": -0.68, "Se4": -0.58, "Se5": -0.58}, "mean_basin_volumes_Å3": {"Tl": 31.5, "Ge": 17.7, "Se": 33.0}}, "structure": {"cell": {"a": 6.355, "b": 18.027, "c": 6.99, "beta": 96.86}, "sites": [["Tl", "4b", 0, 0.1533, 0], ["Ge", "2a", 0.4216, 0, 0.5516], ["Ge", "2a", 0.4909, 0, 0.0624], ["Ge", "4b", 0.492, 0.1913, 0.3908], ["Se", "2a", 0.1957, 0, 0.2638], ["Se", "2a", 0.1982, 0, 0.7934], ["Se", "4b", 0.0031, 0.332, 0.0676], ["Se", "4b", 0.1471, 0.1938, 0.5018], ["Se", "4b", 0.1763, 0.4024, 0.5827]], "relaxed_in": "r²SCAN+rVV10", "starting_structure": "a guess, made by putting other elements into another crystal's structure, and relaxing or resizing it with learned potentials"}, "ground_state": {"method": "r²SCAN+rVV10", "program": "our DFT code", "energy_above_hull_meV_per_atom": 3, "magnetic_order": "none"}, "run_times": {"this_property": ["Our DFT code, r²SCAN+rVV10 single point with Bader charges (14 atoms, 108 k-points): 36 s on 16 vCPUs (Intel Xeon)."]}}